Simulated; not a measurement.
{"material": "amorphous Si₇₂Mg₁₄Ti₈Sc₆ oxynitride with 23% N", "family": "silicate, aluminate and oxynitride glasses", "design": {"Al": 0, "Mg": 14, "Sr": 0, "La": 0, "Y": 0, "Sc": 6, "Ta": 0, "Ti": 8, "nitrogen": 23}, "nominal_atomic_percent": {"Si": 27.26, "Mg": 5.3, "Ti": 3.03, "Sc": 2.27, "O": 47.85, "N": 14.29}, "method": "One small cell of this glass, which a learned potential quenched from the melt. r²SCAN in the DFT code relaxed the atoms without spin, in a cell whose volume the potential had set, and HSE06 was run on the result. A gap lies between a cell's highest filled and lowest empty levels at Γ, so tail and defect states count. The formation energy is from the elements' crystals and O₂ and N₂ molecules, with no correction. The quench is many orders of magnitude faster than any real melt's, and the glass has no hydrogen or pores, so a deposited film may be denser or lighter. This composition may crystallise, unmix or lose nitrogen when it is really melted.", "check_against_measurements": "None of these values has been checked against measurements.", "atoms_in_the_cell": {"Mg": 4, "N": 12, "O": 39, "Sc": 2, "Si": 23, "Ti": 2}, "shows_crystalline_order": false, "formation_energy_ev_per_atom": -2.46, "r2scan_gap_ev": 1.168, "hse06_gap_ev": 2.185, "relaxation": {"converged": true, "steps": 8, "energy_change_ev": -0.179, "largest_force_left_ev_per_angstrom": 0.06}, "structure_from_the_learned_potential": {"cubic_cell_side_angstrom": 10.243, "positions_angstrom": {"Mg": [[7.94, 7.797, 5.453], [4.435, 9.843, 7.58], [6.768, 2.934, 1.263], [4.918, 6.451, 7.074]], "N": [[8.605, 9.118, 7.395], [4.244, 6.165, 5.13], [4.821, 8.854, 4.022], [1.778, 2.083, 5.868], [6.22, 4.27, 3.012], [4.315, 3.335, 4.987], [5.144, 4.364, 0.541], [9.928, 8.206, 5.277], [0.33, 8.04, 2.551], [0.573, 4.31, 8.421], [0.796, 2.536, 3.212], [1.03, 1.517, 8.631]], "O": [[8.377, 9.525, 1.462], [3.156, 1.324, 3.658], [9.864, 4.742, 2.158], [0.96, 6.368, 0.581], [5.453, 3.287, 8.392], [7.041, 1.359, 7.429], [1.907, 4.552, 4.83], [9.719, 3.742, 5.215], [6.109, 9.386, 8.403], [4.438, 0.706, 5.803], [8.532, 6.733, 1.607], [0.67, 3.037, 0.569], [7.977, 5.736, 4.737], [7.73, 7.919, 3.473], [7.561, 7.861, 9.668], [8.16, 3.144, 8.916], [8.548, 2.556, 1.835], [5.93, 1.498, 3.843], [3.521, 0.205, 9.121], [7.026, 10.001, 5.444], [6.761, 7.178, 7.019], [5.434, 6.638, 2.333], [9.454, 1.194, 6.409], [2.907, 3.366, 9.456], [1.099, 9.76, 7.027], [0.985, 10.191, 3.848], [2.281, 7.997, 4.54], [7.107, 3.36, 5.388], [3.064, 7.754, 1.936], [8.461, 4.935, 7.149], [3.843, 5.53, 8.504], [1.518, 8.695, 10.233], [5.312, 9.143, 1.352], [0.57, 7.291, 7.772], [8.904, 5.357, 9.85], [3.987, 8.224, 6.659], [3.523, 4.86, 2.833], [6.546, 1.513, 10.09], [1.934, 0.739, 1.408]], "Sc": [[1.699, 6.042, 8.67], [6.786, 9.645, 0.189]], "Si": [[0.791, 1.127, 6.98], [1.293, 3.053, 9.304], [0.937, 3.241, 4.785], [5.576, 0.091, 4.658], [6.762, 2.329, 8.696], [9.124, 4.41, 8.534], [8.061, 0.351, 6.671], [10.026, 3.096, 1.933], [1.698, 1.098, 2.961], [5.902, 3.117, 4.314], [10.231, 8.532, 6.894], [8.331, 4.403, 5.638], [1.536, 7.81, 1.337], [0.829, 8.593, 4.148], [9.687, 5.756, 0.935], [3.387, 1.886, 5.173], [4.352, 4.149, 9.317], [4.615, 8.184, 2.388], [3.788, 7.804, 5.1], [7.263, 8.239, 8.151], [3.486, 4.815, 4.504], [4.93, 4.991, 2.049], [8.852, 8.276, 2.281]], "Ti": [[7.271, 6.073, 3.062], [1.98, 0.236, 9.859]]}}, "structure_relaxed_by_dft": {"cubic_cell_side_angstrom": 10.243, "positions_angstrom": {"Mg": [[7.91, 7.845, 5.419], [4.431, 9.866, 7.632], [6.756, 2.866, 1.272], [4.932, 6.473, 7.104]], "N": [[8.607, 9.146, 7.419], [4.198, 6.175, 5.179], [4.824, 8.843, 4.041], [1.756, 2.064, 5.838], [6.26, 4.253, 3.025], [4.312, 3.328, 4.975], [5.175, 4.332, 0.568], [9.907, 8.231, 5.28], [0.364, 8.054, 2.55], [0.599, 4.319, 8.382], [0.77, 2.545, 3.182], [1.021, 1.529, 8.649]], "O": [[8.425, 9.547, 1.451], [3.141, 1.327, 3.629], [9.621, 4.708, 2.172], [0.986, 6.298, 0.63], [5.436, 3.299, 8.402], [7.015, 1.385, 7.405], [1.903, 4.543, 4.804], [9.719, 3.731, 5.211], [6.105, 9.395, 8.411], [4.419, 0.701, 5.796], [8.574, 6.767, 1.544], [0.574, 3.161, 0.546], [7.999, 5.711, 4.677], [7.76, 7.866, 3.416], [7.578, 7.896, 9.662], [8.163, 3.169, 8.871], [8.52, 2.421, 1.824], [5.951, 1.497, 3.852], [3.501, 0.209, 9.192], [7.013, 9.987, 5.455], [6.776, 7.212, 7.008], [5.509, 6.613, 2.352], [9.441, 1.217, 6.424], [2.896, 3.378, 9.515], [1.097, 9.77, 7.059], [0.969, 10.206, 3.846], [2.275, 8.053, 4.597], [7.098, 3.381, 5.42], [3.107, 7.719, 1.977], [8.479, 4.985, 7.12], [3.848, 5.536, 8.542], [1.584, 8.606, 10.222], [5.343, 9.115, 1.362], [0.562, 7.304, 7.761], [8.941, 5.38, 9.794], [4.001, 8.249, 6.69], [3.552, 4.869, 2.846], [6.56, 1.514, 10.058], [1.861, 0.739, 1.379]], "Sc": [[1.691, 6.056, 8.643], [6.812, 9.648, 0.193]], "Si": [[0.773, 1.138, 7.0], [1.292, 3.07, 9.318], [0.935, 3.234, 4.756], [5.569, 0.09, 4.668], [6.759, 2.349, 8.685], [9.14, 4.416, 8.495], [8.055, 0.367, 6.69], [9.944, 3.064, 1.929], [1.673, 1.099, 2.94], [5.911, 3.116, 4.327], [10.216, 8.554, 6.898], [8.337, 4.404, 5.629], [1.576, 7.767, 1.356], [0.824, 8.611, 4.155], [9.692, 5.722, 0.91], [3.37, 1.876, 5.152], [4.346, 4.15, 9.348], [4.669, 8.162, 2.412], [3.776, 7.821, 5.144], [7.259, 8.266, 8.152], [3.487, 4.823, 4.51], [4.959, 4.966, 2.071], [8.893, 8.284, 2.24]], "Ti": [[7.385, 6.014, 2.992], [1.944, 0.184, 9.848]]}}, "run_times": ["a learned potential's quench at 7 K/ps in LAMMPS, 4 melts to a run, 4 runs (399 to 401 atoms): 4,587 to 5,388 s each on 4 vCPUs (AMD EPYC).", "a learned potential's quench of 6 small cells in LAMMPS (82 atoms): 259 s on 4 vCPUs (AMD EPYC).", "r²SCAN relaxation, 6 runs (79 to 84 atoms): 19 to 94 s each on 16 vCPUs (AMD EPYC, Intel Xeon).", "r²SCAN single point, 6 runs (79 to 84 atoms): 5 to 20 s each on 16 vCPUs (AMD EPYC, Intel Xeon).", "HSE06 single point, 6 runs (79 to 84 atoms): 12 to 35 s each on 16 vCPUs (AMD EPYC, Intel Xeon)."]}